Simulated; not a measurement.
{"series": "Core-level shifts of the host's atoms around a guest on a site of Ga next to a vacancy of N in wurtzite GaN", "what_changes": "the guest and the charge, and with them at times the shape or the kind of site", "about": "These values are gathered from the members' own records, and the series may have further members that aren't given here. A pair of members is compared in the methods that have both. The methods disagree on it if two put it in opposite orders, each by more than any stated margin, and it's otherwise too close to tell if one is within that margin. Signs are counted likewise. A percentage is null where the mean size is within the margin. Agreement between methods doesn't show that they're right.", "quantities": [{"quantity": "the N 1s shift of any N that is bonded to H, or else of the defect's own N, or else of the one whose bonds it changes most, or if our count of bonds finds none, of the one within 5.5 Å that has the largest initial-state shift, against its own site in the perfect crystal (or, if it's on none, the mean of the sites), in eV", "methods_and_checks": ["Each is a ΔSCF shift in VASP, with a whole core hole, on r²SCAN's structure in a cell of 156 sites, and is positive for a higher binding energy. A small v is a vacancy. This method missed its lab check: r²SCAN's shifts of hosts' atoms were a mean 56% off those measured for the same bonds at surfaces, at interfaces and in films, mostly too large at charged defects and too small at neutral ones, and its shifts of guests were 89% off. That of Si–H in silicon had the wrong sign, and no metal's line was checked."], "members": [{"member": "B_Ga–v_N(+1)", "note": "The N is on or near a site of its own, 1.5 Å from the nearest part of the defect, and has 1 B at 1.53 Å and 3 Ga at 2.03 to 2.04 Å.", "r²SCAN": 0.9, "HSE06": 0.92, "PBEsol": 0.85}, {"member": "B_Ga–v_N(+3)", "note": "The N is on or near a site of its own, 1.5 Å from the nearest part of the defect, and has 1 B at 1.52 Å and 3 Ga at 2.03 to 2.06 Å.", "r²SCAN": 1.57, "HSE06": 1.6, "PBEsol": 1.51}, {"member": "Be_Ga–v_N(+2)", "note": "The N is on or near a site of its own, 1.7 Å from the nearest part of the defect, and has 1 Be at 1.69 Å and 3 Ga at 1.95 to 1.98 Å.", "r²SCAN": 0.43, "HSE06": 0.44, "PBEsol": 0.42}, {"member": "Be_Ga–v_N(0)", "note": "The N is on or near a site of its own, 1.7 Å from the nearest part of the defect, and has 1 Be at 1.70 Å and 3 Ga at 1.95 to 1.97 Å.", "r²SCAN": -0.23, "HSE06": -0.24, "PBEsol": -0.24}, {"member": "Ca_Ga–v_N(+2)", "note": "The N is on or near a site of its own, 2.2 Å from the nearest part of the defect, and has 3 Ga at 1.90 Å and 1 Ca at 2.22 Å. Another N's initial-state shift in r²SCAN is the other way, +1.21 eV against this one's -0.29.", "r²SCAN": -0.24, "HSE06": -0.25, "PBEsol": -0.21}, {"member": "Ca_Ga–v_N(0)", "note": "The N is on or near a site of its own, 2.2 Å from the nearest part of the defect, and has 3 Ga at 1.89 to 1.90 Å and 1 Ca at 2.22 Å.", "r²SCAN": -0.91, "HSE06": -0.93, "PBEsol": -0.87}, {"member": "Cd_Ga–v_N(+2)", "note": "The N is on or near a site of its own, 2.1 Å from the nearest part of the defect, and has 3 Ga at 1.89 to 1.93 Å and 1 Cd at 2.14 Å.", "r²SCAN": 0.19, "HSE06": 0.21, "PBEsol": 0.22}, {"member": "Cd_Ga–v_N(0)", "note": "The N is on or near a site of its own, 2.2 Å from the nearest part of the defect, and has 3 Ga at 1.90 to 1.91 Å and 1 Cd at 2.24 Å.", "r²SCAN": -0.67, "HSE06": -0.69, "PBEsol": -0.62}, {"member": "Ge_Ga–v_N(0)", "note": "The N is on or near a site of its own, 2.0 Å from the nearest part of the defect, and has 3 Ga at 1.93 to 1.96 Å and 1 Ge at 1.98 Å.", "r²SCAN": -0.16, "HSE06": -0.16, "PBEsol": -0.17}, {"member": "In_Ga–v_N(+1)", "note": "The N is on or near a site of its own, 2.2 Å from the nearest part of the defect, and has 3 Ga at 1.92 to 1.94 Å and 1 In at 2.16 Å.", "r²SCAN": 0.08, "HSE06": 0.08, "PBEsol": 0.09}, {"member": "In_Ga–v_N(+3)", "note": "The N is on or near a site of its own, 2.1 Å from the nearest part of the defect, and has 3 Ga at 1.92 to 1.97 Å and 1 In at 2.07 Å.", "r²SCAN": 1.09, "HSE06": 1.16, "PBEsol": 1.06}, {"member": "Li_Ga–v_N(+1)", "note": "The N is on or near a site of its own, 1.9 Å from the nearest part of the defect, and has 3 Ga at 1.88 to 1.90 Å and 1 Li at 1.93 Å. Another N's initial-state shift in r²SCAN is the other way, +0.87 eV against this one's -0.78.", "r²SCAN": -0.71, "HSE06": -0.74, "PBEsol": -0.69}, {"member": "Li_Ga–v_N(-1)", "note": "The N is on or near a site of its own, 2.0 Å from the nearest part of the defect, and has 3 Ga at 1.88 to 1.90 Å and 1 Li at 1.95 Å.", "r²SCAN": -1.34, "HSE06": -1.38, "PBEsol": -1.31}, {"member": "Mg_Ga–v_N(+2)", "note": "The N is on or near a site of its own, 2.0 Å from the nearest part of the defect, and has 3 Ga at 1.90 to 1.94 Å and 1 Mg at 1.97 Å.", "r²SCAN": 0.15, "HSE06": 0.15, "PBEsol": 0.13}, {"member": "Mg_Ga–v_N(0)", "note": "The N is on or near a site of its own, 2.0 Å from the nearest part of the defect, and has 3 Ga at 1.91 to 1.93 Å and 1 Mg at 2.00 Å.", "r²SCAN": -0.6, "HSE06": -0.62, "PBEsol": -0.59}, {"member": "Sc_Ga–v_N(+1)", "note": "The N is on or near a site of its own, 2.1 Å from the nearest part of the defect, and has 3 Ga at 1.95 Å and 1 Sc at 2.06 Å.", "r²SCAN": 0.07, "HSE06": 0.08, "PBEsol": 0.07}, {"member": "Sn_Ga–v_N(+2)", "note": "The N is on or near a site of its own, 2.1 Å from the nearest part of the defect, and has 3 Ga at 1.96 to 1.97 Å and 1 Sn at 2.10 Å.", "r²SCAN": 0.8, "HSE06": 0.83, "PBEsol": 0.78}, {"member": "Sn_Ga–v_N(0)", "note": "The N is on or near a site of its own, 2.2 Å from the nearest part of the defect, and has 3 Ga at 1.96 to 1.98 Å and 1 Sn at 2.17 Å. Another N's initial-state shift in r²SCAN is the other way, -0.26 eV against this one's +0.34.", "r²SCAN": 0.11, "HSE06": 0.14, "PBEsol": 0.1}, {"member": "Zn_Ga–v_N(+2)", "note": "The N is on or near a site of its own, 1.9 Å from the nearest part of the defect, and has 3 Ga at 1.90 to 1.94 Å and 1 Zn at 1.94 Å.", "r²SCAN": 0.41, "HSE06": 0.4, "PBEsol": 0.42}, {"member": "Zn_Ga–v_N(0)", "note": "The N is on or near a site of its own, 2.0 Å from the nearest part of the defect, and has 3 Ga at 1.91 to 1.94 Å and 1 Zn at 1.97 Å.", "r²SCAN": -0.35, "HSE06": -0.37, "PBEsol": -0.32}], "agreement": {"margin": 0.1, "all methods": {"on_each_member's_sign": {"agree": 17, "disagree": 0, "too_close_to_tell": 3}, "on_each_pair's_order": {"agree": 173, "disagree": 0, "too_close_to_tell": 17}}, "HSE06 against r²SCAN": {"on_each_member's_sign": {"agree": 18, "disagree": 0, "too_close_to_tell": 2}, "on_each_pair's_order": {"agree": 175, "disagree": 0, "too_close_to_tell": 15}, "mean_difference": 0.002, "mean_absolute_difference_as_percent_of_the_mean_size": 3.6, "mean_absolute_difference_in_changes_between_members_as_percent_of_their_mean_size": 3.6}, "PBEsol against r²SCAN": {"on_each_member's_sign": {"agree": 17, "disagree": 0, "too_close_to_tell": 3}, "on_each_pair's_order": {"agree": 173, "disagree": 0, "too_close_to_tell": 17}, "mean_difference": 0.002, "mean_absolute_difference_as_percent_of_the_mean_size": 4.4, "mean_absolute_difference_in_changes_between_members_as_percent_of_their_mean_size": 4.1}}}, {"quantity": "the Ga 2p shift of the defect's own Ga, or else of the one whose bonds it changes most, or if our count of bonds finds none, of the one within 5.5 Å that has the largest initial-state shift, against its own site in the perfect crystal (or, if it's on none, the mean of the sites), in eV", "methods_and_checks": ["Each is a ΔSCF shift in VASP, with a whole core hole, on r²SCAN's structure in a cell of 156 sites, and is positive for a higher binding energy. A small v is a vacancy. This method missed its lab check: r²SCAN's shifts of hosts' atoms were a mean 56% off those measured for the same bonds at surfaces, at interfaces and in films, mostly too large at charged defects and too small at neutral ones, and its shifts of guests were 89% off. That of Si–H in silicon had the wrong sign, and no metal's line was checked."], "members": [{"member": "B_Ga–v_N(+1)", "note": "The Ga is on or near a site of its own, 1.8 Å from the nearest part of the defect, and has 3 N at 1.95 to 1.96 Å.", "r²SCAN": 0.39, "HSE06": 0.44, "PBEsol": 0.39}, {"member": "B_Ga–v_N(+3)", "note": "The Ga is on or near a site of its own, 2.3 Å from the nearest part of the defect, and has 3 N at 1.86 to 1.87 Å.", "r²SCAN": 1.91, "HSE06": 2.02, "PBEsol": 1.85}, {"member": "Be_Ga–v_N(+2)", "note": "The Ga is on or near a site of its own, 2.3 Å from the nearest part of the defect, and has 3 N at 1.86 to 1.87 Å.", "r²SCAN": 1.62, "HSE06": 1.73, "PBEsol": 1.57}, {"member": "Be_Ga–v_N(0)", "note": "The Ga is on or near a site of its own, 1.9 Å from the nearest part of the defect, and has 3 N at 1.96 Å.", "r²SCAN": 0.12, "HSE06": 0.16, "PBEsol": 0.12}, {"member": "Ca_Ga–v_N(+2)", "note": "The Ga is on or near a site of its own, 2.4 Å from the nearest part of the defect, and has 3 N at 1.86 to 1.87 Å.", "r²SCAN": 1.66, "HSE06": 1.81, "PBEsol": 1.59}, {"member": "Ca_Ga–v_N(0)", "note": "The Ga is on or near a site of its own, 1.9 Å from the nearest part of the defect, and has 3 N at 1.92 to 1.96 Å. Another Ga's initial-state shift in r²SCAN is the other way, -0.25 eV against this one's +0.61.", "r²SCAN": 0.2, "HSE06": 0.27, "PBEsol": 0.2}, {"member": "Cd_Ga–v_N(+2)", "note": "The Ga is on or near a site of its own, 2.3 Å from the nearest part of the defect, and has 3 N at 1.87 to 1.88 Å.", "r²SCAN": 1.62, "HSE06": 1.77, "PBEsol": 1.54}, {"member": "Cd_Ga–v_N(0)", "note": "The Ga is on or near a site of its own, 2.0 Å from the nearest part of the defect, and has 3 N at 1.93 to 1.94 Å. Another Ga's initial-state shift in r²SCAN is the other way, -0.22 eV against this one's +0.67.", "r²SCAN": 0.31, "HSE06": 0.39, "PBEsol": 0.29}, {"member": "Ge_Ga–v_N(0)", "note": "The Ga is on or near a site of its own, 1.8 Å from the nearest part of the defect, and has 3 N at 1.96 to 1.98 Å.", "r²SCAN": -0.15, "HSE06": -0.13, "PBEsol": -0.15}, {"member": "In_Ga–v_N(+1)", "note": "The Ga is on or near a site of its own, 2.0 Å from the nearest part of the defect, and has 3 N at 1.92 to 1.93 Å.", "r²SCAN": 0.75, "HSE06": 0.83, "PBEsol": 0.72}, {"member": "In_Ga–v_N(+3)", "note": "The Ga is on or near a site of its own, 2.3 Å from the nearest part of the defect, and has 3 N at 1.87 to 1.88 Å.", "r²SCAN": 1.94, "HSE06": 2.08, "PBEsol": 1.87}, {"member": "Li_Ga–v_N(+1)", "note": "The Ga is on or near a site of its own, 2.3 Å from the nearest part of the defect, and has 3 N at 1.86 to 1.88 Å.", "r²SCAN": 1.34, "HSE06": 1.47, "PBEsol": 1.28}, {"member": "Li_Ga–v_N(-1)", "note": "The Ga is on or near a site of its own, 1.9 Å from the nearest part of the defect, and has 3 N at 1.96 to 1.97 Å.", "r²SCAN": -0.15, "HSE06": -0.1, "PBEsol": -0.16}, {"member": "Mg_Ga–v_N(+2)", "note": "The Ga is on or near a site of its own, 2.3 Å from the nearest part of the defect, and has 3 N at 1.87 Å.", "r²SCAN": 1.65, "HSE06": 1.77, "PBEsol": 1.59}, {"member": "Mg_Ga–v_N(0)", "note": "The Ga is on or near a site of its own, 1.9 Å from the nearest part of the defect, and has 3 N at 1.95 Å.", "r²SCAN": 0.23, "HSE06": 0.29, "PBEsol": 0.21}, {"member": "Sc_Ga–v_N(+1)", "note": "The Ga is on or near a site of its own, 2.0 Å from the nearest part of the defect, and has 3 N at 1.92 to 1.95 Å.", "r²SCAN": 0.58, "HSE06": 0.66, "PBEsol": 0.57}, {"member": "Sn_Ga–v_N(+2)", "note": "The Ga is on or near a site of its own, 2.1 Å from the nearest part of the defect, and has 3 N at 1.89 to 1.90 Å.", "r²SCAN": 1.26, "HSE06": 1.36, "PBEsol": 1.22}, {"member": "Sn_Ga–v_N(0)", "note": "The Ga is on or near a site of its own, 1.8 Å from the nearest part of the defect, and has 3 N at 1.95 to 2.07 Å.", "r²SCAN": -0.4, "HSE06": -0.4, "PBEsol": -0.38}, {"member": "Zn_Ga–v_N(+2)", "note": "The Ga is on or near a site of its own, 2.3 Å from the nearest part of the defect, and has 3 N at 1.87 Å.", "r²SCAN": 1.64, "HSE06": 1.76, "PBEsol": 1.58}, {"member": "Zn_Ga–v_N(0)", "note": "The Ga is on or near a site of its own, 1.9 Å from the nearest part of the defect, and has 3 N at 1.95 to 1.96 Å.", "r²SCAN": 0.2, "HSE06": 0.27, "PBEsol": 0.19}], "agreement": {"margin": 0.1, "all methods": {"on_each_member's_sign": {"agree": 19, "disagree": 0, "too_close_to_tell": 1}, "on_each_pair's_order": {"agree": 167, "disagree": 0, "too_close_to_tell": 23}}, "HSE06 against r²SCAN": {"on_each_member's_sign": {"agree": 19, "disagree": 0, "too_close_to_tell": 1}, "on_each_pair's_order": {"agree": 170, "disagree": 0, "too_close_to_tell": 20}, "mean_difference": 0.0865, "mean_absolute_difference_as_percent_of_the_mean_size": 9.5, "mean_absolute_difference_in_changes_between_members_as_percent_of_their_mean_size": 5.5}, "PBEsol against r²SCAN": {"on_each_member's_sign": {"agree": 20, "disagree": 0}, "on_each_pair's_order": {"agree": 167, "disagree": 0, "too_close_to_tell": 23}, "mean_difference": -0.0315, "mean_absolute_difference_as_percent_of_the_mean_size": 3.7, "mean_absolute_difference_in_changes_between_members_as_percent_of_their_mean_size": 3.8}}}]}